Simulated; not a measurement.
{"formula": "Fr2NbBr5Cl", "space_group": "I4mm", "property": "orbital make-up of the electronic states", "method": {"name": "r²SCAN+rVV10, with Löwdin's projections of the states", "program": "our DFT code", "known_error": "In our tests on 61 crystals, our DFT code and VASP agreed within 0.05 eV on a centre and 1 point on a share nine times in ten, but another choice of orbitals often changes a share by 10 to 60% of itself, and typically moves a centre by 0.1 eV, or by 0.3 for an early metal's d and 0.7 for a metal's p."}, "notes": ["Our DFT code projects the states on free atoms' orbitals, made orthogonal by Löwdin's method, and our own script averages over energy, so counts and shares are approximate.", "A shell's centre is the mean energy of the middle 80% of its filled states, over all its element's atoms, and its marks are the means around their 10% and 90% points. Its count includes its share of the bonds, so a formally empty shell has one too.", "Energies are from the valence-band top, and states are counted down to −17 eV. A shell may have gaps between its marks, so its centre is a mean and needn't be a level. Weight in a distant band can pull a mark far out, and the centre too.", "The shares of the highest filled and the lowest empty state are means over any states that are degenerate with them. Those within 0.3 eV can differ, since a flatter band nearby can outweigh that state.", "The rest of the states lies in shells that aren't named, such as most elements' outer s, or in no orbital, as between the atoms. Most metals' empty p shells aren't projected on, so their neighbours' counts and shares take in part of that weight.", "These states are calculated without spin–orbit coupling, which would split Br 4p.", "The remaining notes are on the crystal's structure and ground state.", "Nearly all the compounds of Fr from which the hull is built are copies of like elements' compounds, so a missing competing phase is likelier than usual.", "Without a U, the gap in r²SCAN+rVV10 of a compound with moments on an open d shell can be several times too narrow.", "r²SCAN+rVV10 can choose the wrong magnetic order, or give one to a crystal that really has none."], "values": {"filled_shells": {"Nb 4d": {"electrons_per_atom": 3.6, "centre_eV": null, "lower_mark_eV": null, "upper_mark_eV": -0.1}, "Br 4p": {"electrons_per_atom": 5.4, "centre_eV": -2.96, "lower_mark_eV": -4.4, "upper_mark_eV": -2.0}, "Cl 3p": {"electrons_per_atom": 5.4, "centre_eV": -4.02, "lower_mark_eV": -5.2, "upper_mark_eV": -2.5}}, "shares_within_0.3_eV_of_the_valence_band_top_percent": {"Nb 4d": 66, "Br 4p": 30, "the rest": 4}, "shares_within_0.3_eV_of_the_conduction_band_bottom_percent": {"Nb 4d": 73, "Br 4p": 16, "Cl 3p": 6, "the rest": 4}, "shares_of_the_highest_filled_state_percent": {"Nb 4d": 65, "Br 4p": 33, "the rest": 2}, "shares_of_the_lowest_empty_state_percent": {"Nb 4d": 75, "Br 4p": 13, "Cl 3p": 6, "the rest": 7}}, "structure": {"cell": {"a": 7.738, "c": 10.433}, "sites": [["Fr", "4b", 0, 0.5, 0], ["Nb", "2a", 0, 0, 0.2483], ["Br", "2a", 0, 0, 0.4934], ["Br", "8c", 0.2383, 0.2383, 0.25], ["Cl", "2a", 0, 0, 0.02]], "relaxed_in": "r²SCAN+rVV10", "starting_structure": "a guess, made by putting other elements into another crystal's structure, with its cell estimated from like compounds, by learned potentials and a fit to DFT's volumes"}, "ground_state": {"method": "r²SCAN+rVV10", "program": "our DFT code", "energy_above_hull_meV_per_atom": 1, "magnetic_order": "antiferromagnetic"}, "notes_on_the_results": {"notes": ["Part of Nb 4d lies far down, among the s bands, which pull its lower mark down to −9.7 eV, and can pull its centre too, which comes out at −3.73 eV, so neither is given as a value."]}, "run_times": {"this_property": ["Our DFT code, r²SCAN+rVV10 single point with density of states (18 atoms, 48 k-points, 320-point k-mesh for the density of states, spin-polarised): 1.8 min on 16 vCPUs (Intel Xeon)."]}}